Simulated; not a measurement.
{"series": "Adsorption of SiH3(NMe2) on NHx-ended nitrides", "what_changes": "the nitride", "about": "These values are gathered from the members' own records, and the series may have further members that aren't given here. A pair of members is compared in the methods that have both. The methods disagree on it if two put it in opposite orders, each by more than any stated margin, and it's otherwise too close to tell if one is within that margin. Signs are counted likewise. A percentage is null where the mean size is within the margin. Agreement between methods doesn't show that they're right.", "quantities": [{"quantity": "adsorption energy, in eV", "methods_and_checks": ["Plane-wave PAW DFT, with one adsorbate in a periodic slab's cell. A learned potential proposed the poses, r²SCAN+rVV10 relaxed the best, and the other functionals took its lowest structure, which they relaxed again on metals and left as it was elsewhere, so another form may be lower in them. Each value is for the lowest structure found in which the adsorbate stays whole, counted from the clean slab and the free adsorbate, and is negative for binding. A member that reacted in every start, or in effect in its lowest structure, is missing. Reactions weren't searched for and no barrier was calculated, so a member with no remark on a lower product may be only metastable too. Members can also differ in their cell, as each one's coverage shows, and unlike surfaces in their slab's thickness and in how fully they're ended."], "members": [{"member": "AlN(0001), with NH₂ on three in four of the top Al atoms and NH₃ on the rest", "note": "1.0 per nm²; no bond to the surface; its class is unchecked against measurements", "r²SCAN+rVV10": -0.52, "rev-vdW-DF2": -0.46, "RPBE-D3": -0.51, "HSE06-D3": -0.53, "ωB97M-V": -0.56}, {"member": "β-Si₃N₄(0001) with 6.0 NH₂ and 6.0 NH per nm²", "note": "0.7 per nm²; hydrogen-bonded; its class is unchecked against measurements", "r²SCAN+rVV10": -0.4, "rev-vdW-DF2": -0.37, "RPBE-D3": -0.42, "HSE06-D3": -0.45, "ωB97M-V": -0.42}, {"member": "TiN(111), with a full layer of NH in the places of the next N", "note": "1.1 per nm²; hydrogen-bonded; its class is unchecked against measurements", "r²SCAN+rVV10": -0.48, "rev-vdW-DF2": -0.45, "vdW-DF2": -0.47}, {"member": "θ-TaN(0001), with a full layer of NH in the places of the next N", "note": "1.1 per nm²; hydrogen-bonded; its class is unchecked against measurements", "r²SCAN+rVV10": -0.49, "rev-vdW-DF2": -0.45, "vdW-DF2": -0.47}], "agreement": {"margin": 0.05, "all methods": {"on_each_member's_sign": {"agree": 4, "disagree": 0}, "on_each_pair's_order": {"agree": 3, "disagree": 0, "too_close_to_tell": 3}}, "rev-vdW-DF2 against r²SCAN+rVV10": {"on_each_member's_sign": {"agree": 4, "disagree": 0}, "on_each_pair's_order": {"agree": 3, "disagree": 0, "too_close_to_tell": 3}, "mean_difference": 0.04, "mean_absolute_difference_as_percent_of_the_mean_size": 8.5, "mean_absolute_difference_in_changes_between_members_as_percent_of_their_mean_size": 27.0}, "RPBE-D3 against r²SCAN+rVV10": {"on_each_member's_sign": {"agree": 2, "disagree": 0}, "on_each_pair's_order": {"agree": 1, "disagree": 0}, "mean_difference": -0.005, "mean_absolute_difference_as_percent_of_the_mean_size": 3.3, "mean_absolute_difference_in_changes_between_members_as_percent_of_their_mean_size": 25.0}, "HSE06-D3 against r²SCAN+rVV10": {"on_each_member's_sign": {"agree": 2, "disagree": 0}, "on_each_pair's_order": {"agree": 1, "disagree": 0}, "mean_difference": -0.03, "mean_absolute_difference_as_percent_of_the_mean_size": 6.5, "mean_absolute_difference_in_changes_between_members_as_percent_of_their_mean_size": 33.3}, "ωB97M-V against r²SCAN+rVV10": {"on_each_member's_sign": {"agree": 2, "disagree": 0}, "on_each_pair's_order": {"agree": 1, "disagree": 0}, "mean_difference": -0.03, "mean_absolute_difference_as_percent_of_the_mean_size": 6.5, "mean_absolute_difference_in_changes_between_members_as_percent_of_their_mean_size": 16.7}, "vdW-DF2 against r²SCAN+rVV10": {"on_each_member's_sign": {"agree": 2, "disagree": 0}, "on_each_pair's_order": {"agree": 0, "disagree": 0, "too_close_to_tell": 1}, "mean_difference": 0.015, "mean_absolute_difference_as_percent_of_the_mean_size": 3.1, "mean_absolute_difference_in_changes_between_members_as_percent_of_their_mean_size": null}}}]}